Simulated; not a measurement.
{"series": "Selective deposition: Ru(EtCp)(NC₄H₄) [(ethylcyclopentadienyl)(pyrrolyl)ruthenium] on a layer of aniline on each surface", "what_changes": "the surface", "about": "These values are gathered from the members' own records, and the series may have further members that aren't given here. A pair of members is compared in the methods that have both. The methods disagree on it if two put it in opposite orders, each by more than any stated margin, and it's otherwise too close to tell if one is within that margin. Signs are counted likewise. A percentage is null where the mean size is within the margin. Agreement between methods doesn't show that they're right.", "quantities": [{"quantity": "the whole precursor's adsorption energy on the full layer, in eV", "methods_and_checks": ["Plane-wave PAW DFT on slabs in the DFT code. Learned potentials proposed the structures, r²SCAN+rVV10 converged them, and any other method is a single point on those. Energies have no zero-point terms. Each member has the fastest of its searched reactions, by transition-state theory at 250 °C and 10 Pa, so the sort can change along the series. A product can fall back until its by-product leaves, or until a further step uses it up, which is assumed to take a second. An H atom that splits off an arriving molecule on a metal is assumed not to return. The layer is one packing in a small periodic cell, on an ideal slab, and a missing molecule repeats in every cell. A real layer has a range of gaps, and boundaries and dirt, and can spread aside to make room. A co-reactant can also change it, as by hydrolysing a silane's remaining ligands. So these numbers don't say whether a real film grows. No barrier in a layer has been checked against a measurement. Forty cases on layers were searched again, from another seed and with twice the effort. In r²SCAN+rVV10, 76 bound states moved by 0.06 eV on average (5% of the binding), and three were lower by 0.2 to 0.9 eV. 126 reactions' tops moved by 0.15 eV (13% of their mean distance from the gas's level): 12 were lower by 0.2 to 1.3 eV, and 14 higher by 0.2 to 1.0. So the fastest rate at 250 °C moved over a hundredfold on 17 of 75 faces. Both searches share their potentials and their rules for sites, and can miss the same path. These are calculated steps on ideal slabs, and no forecast of whether or where a film grows, even where the methods agree. A rule that we built on such steps called 22 of 50 published cases of selective deposition rightly (44%), where always saying “no selectivity” gets 25."], "members": [{"member": "bare Cu(111)", "r²SCAN+rVV10": -0.52, "rev-vdW-DF2": -0.46, "optB88-vdW": -0.67}, {"member": "bare Ru(0001)", "r²SCAN+rVV10": -1.78, "rev-vdW-DF2": -1.54, "optB88-vdW": -1.72}, {"member": "bare TiN(100)", "r²SCAN+rVV10": -0.62, "rev-vdW-DF2": -0.53, "optB88-vdW": -0.76}], "agreement": {"margin": 0.1, "all methods": {"on_each_member's_sign": {"agree": 3, "disagree": 0}, "on_each_pair's_order": {"agree": 2, "disagree": 0, "too_close_to_tell": 1}}, "rev-vdW-DF2 against r²SCAN+rVV10": {"on_each_member's_sign": {"agree": 3, "disagree": 0}, "on_each_pair's_order": {"agree": 2, "disagree": 0, "too_close_to_tell": 1}, "mean_difference": 0.13, "mean_absolute_difference_as_percent_of_the_mean_size": 13.4, "mean_absolute_difference_in_changes_between_members_as_percent_of_their_mean_size": 14.3}, "optB88-vdW against r²SCAN+rVV10": {"on_each_member's_sign": {"agree": 3, "disagree": 0}, "on_each_pair's_order": {"agree": 2, "disagree": 0, "too_close_to_tell": 1}, "mean_difference": -0.0767, "mean_absolute_difference_as_percent_of_the_mean_size": 12.0, "mean_absolute_difference_in_changes_between_members_as_percent_of_their_mean_size": 16.7}}}, {"quantity": "the energy of the fastest reaction's top on the full layer, from the reactants, in eV"}, {"quantity": "the whole precursor's adsorption energy on the layer with one molecule missing, in eV", "methods_and_checks": ["Plane-wave PAW DFT on slabs in the DFT code. Learned potentials proposed the structures, r²SCAN+rVV10 converged them, and any other method is a single point on those. Energies have no zero-point terms. Each member has the fastest of its searched reactions, by transition-state theory at 250 °C and 10 Pa, so the sort can change along the series. A product can fall back until its by-product leaves, or until a further step uses it up, which is assumed to take a second. An H atom that splits off an arriving molecule on a metal is assumed not to return. The layer is one packing in a small periodic cell, on an ideal slab, and a missing molecule repeats in every cell. A real layer has a range of gaps, and boundaries and dirt, and can spread aside to make room. A co-reactant can also change it, as by hydrolysing a silane's remaining ligands. So these numbers don't say whether a real film grows. No barrier in a layer has been checked against a measurement. Forty cases on layers were searched again, from another seed and with twice the effort. In r²SCAN+rVV10, 76 bound states moved by 0.06 eV on average (5% of the binding), and three were lower by 0.2 to 0.9 eV. 126 reactions' tops moved by 0.15 eV (13% of their mean distance from the gas's level): 12 were lower by 0.2 to 1.3 eV, and 14 higher by 0.2 to 1.0. So the fastest rate at 250 °C moved over a hundredfold on 17 of 75 faces. Both searches share their potentials and their rules for sites, and can miss the same path. These are calculated steps on ideal slabs, and no forecast of whether or where a film grows, even where the methods agree. A rule that we built on such steps called 22 of 50 published cases of selective deposition rightly (44%), where always saying “no selectivity” gets 25."], "members": [{"member": "bare Cu(111)", "r²SCAN+rVV10": -0.6, "rev-vdW-DF2": -0.53, "optB88-vdW": -0.77}, {"member": "bare Ru(0001)", "r²SCAN+rVV10": -3.64, "rev-vdW-DF2": -3.29, "optB88-vdW": -3.26}, {"member": "bare TiN(100)", "r²SCAN+rVV10": -0.62, "rev-vdW-DF2": -0.53, "optB88-vdW": -0.76}], "agreement": {"margin": 0.1, "all methods": {"on_each_member's_sign": {"agree": 3, "disagree": 0}, "on_each_pair's_order": {"agree": 2, "disagree": 0, "too_close_to_tell": 1}}, "rev-vdW-DF2 against r²SCAN+rVV10": {"on_each_member's_sign": {"agree": 3, "disagree": 0}, "on_each_pair's_order": {"agree": 2, "disagree": 0, "too_close_to_tell": 1}, "mean_difference": 0.17, "mean_absolute_difference_as_percent_of_the_mean_size": 10.5, "mean_absolute_difference_in_changes_between_members_as_percent_of_their_mean_size": 9.2}, "optB88-vdW against r²SCAN+rVV10": {"on_each_member's_sign": {"agree": 3, "disagree": 0}, "on_each_pair's_order": {"agree": 2, "disagree": 0, "too_close_to_tell": 1}, "mean_difference": 0.0233, "mean_absolute_difference_as_percent_of_the_mean_size": 14.2, "mean_absolute_difference_in_changes_between_members_as_percent_of_their_mean_size": 18.1}}}, {"quantity": "the energy of the fastest reaction's top on the layer with one molecule missing, from the reactants, in eV"}]}